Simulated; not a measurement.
{"material": "P4₃2₁2 Y₂Ge₂O₇(001) on Fm-3m PbSe(100)", "family": "junctions of semiconductors and insulators", "design": {"substrate": "PbSe", "film": "Y2Ge2O7", "fit": 1}, "method": "One abrupt interface between two stoichiometric slabs in vacuum, at 0 K, with the film strained to the substrate. Indices are on the axes of each space group's standard setting. Each crystal was relaxed beforehand in r²SCAN+rVV10 in VASP. The learned potential PET-MAD ranked its faces and endings, and with D3 chose the arrangement, and but for magnetic metals and some other magnets set the film's thinning and inner displacements and each slab's far face, which DFT holds as they are. r²SCAN+rVV10 in our DFT code (PAW, 480 eV, dipole correction) relaxed up to 6 Å on each side of the interface, and the same atoms of each slab alone, for up to three pairs of endings. The values are those of the pair with the highest work of separation less the cost of its two cuts, which is the potential's less what the bare slabs gain in DFT. That pair's bare film is then compared, by its shape, with a table, made once beforehand, of the substrates that this library's calculations relaxed for the same cut of its face. Here the most like of them lies clearly above the lowest in a cell that tiles this one, of those with no more paired anions. So the film is also started from that lowest slab, strained to fit, and relaxed and run in the same way as the search's. It ends 0.36 J/m² lower, so the work of separation, the film's bare levels and the dipole are that film's. The field that carries the film's band edges to the interface in the joined cell is still fitted with the search's own film. Band edges are those of the unstrained bulk crystals in HSE06, plus any spin–orbit shift, lined up by the atoms' potentials in each slab's middle, and followed to the interface along any field there. The spin–orbit shifts of PbSe are HSE06's own, on that build. They're how far the whole zone's edges move, against the mean potential, when the coupling is turned on. The spin–orbit shifts of Y₂Ge₂O₇ are from r²SCAN in VASP.", "check_against_measurements": {"summary": "The valence offsets were compared with published measurements on 103 pairs, whatever face was measured, and the conduction offsets on 40, many of them derived from measured gaps. They were 0.91 and 0.93 eV off (root mean square). Half of the valence offsets were within 0.38 eV, but 19 missed by over 1 eV, and the worst by 3.9 eV. Sorted afterwards, those with a face that is said to be made neutral by a partly filled plane, or with a warning of a field, did no better than predicting no change, and those with a gap of over 6 eV were about 1.2 eV off. The work and the dipole are unchecked. About a fifth of the library was added after this comparison: most of its magnets, ordered alloys and semimetals, every crystal of over 24 atoms, and those with Pr, Nd or a noble gas.", "properties": {"valence offset": {"bar": "missed, with a mean error in a change of 0.92 eV, against a bar of 0.35 and 1.76 for predicting no change", "least_change_taken_as_resolved": "0.95 eV"}, "conduction offset": {"bar": "missed, with a mean error in a change of 0.70 eV, against a bar of 0.35 and 1.42 for predicting no change", "least_change_taken_as_resolved": "0.95 eV"}}}, "known_limit": "Our DFT code often warns that a k-mesh, which is shifted off Γ, lacks the crystal's symmetry. For 107 bulk crystals with that warning, the HSE06 gaps were within 0.1 eV of VASP's. Its effect on the slabs is untested.", "warnings": ["Only those faces of Y₂Ge₂O₇ that have small cells were tried, so it may have one of lower energy.", "Nothing tests how far the two crystals would react in time, or whether this interface could be grown. Other faces, endings or oxygen contents can give very different values."], "caution": "Some of these results are doubtful; see the notes after them.", "substrate": {"formula": "PbSe", "space_group": "Fm-3m", "lattice_lengths_A": [6.145, 6.145, 6.145], "face": "(100)", "cells_in_the_ending": 1, "outer_planes_before_relaxing": "PbSe, PbSe at 3.1 Å", "on_the_relaxed_bare_face": "each element's outermost atom lies at a depth of 0.0 Å for Se and 0.1 Å for Pb", "hse06_gap_eV": 0.15, "r2scan_rvv10_gap_without_spin_orbit_coupling_eV": 0.57, "spin_orbit_coupling_included": true, "bare_ionisation_energy_eV": 4.53, "bare_electron_affinity_eV": 4.37}, "film": {"formula": "Y2Ge2O7", "space_group": "P4_32_12", "lattice_lengths_A": [6.799, 6.799, 12.379], "face": "(001)", "cells_in_the_ending": 1, "outer_planes_before_relaxing": "O, O at 0.3 Å, YGeO at 0.9 Å, O at 2.5 Å (the cut goes through a plane of Y₂Ge₂O₂, and leaves it partly filled, with YGeO)", "on_the_relaxed_bare_face": "each element's outermost atom lies at a depth of 0.0 Å for O, 0.9 Å for Ge and 1.0 Å for Y", "note": "The lattice lengths are the unstrained crystal's, and the bare levels the strained film's.", "hse06_gap_eV": 5.83, "r2scan_rvv10_gap_without_spin_orbit_coupling_eV": 4.65, "spin_orbit_coupling_included": true, "bare_ionisation_energy_eV": 8.74, "bare_electron_affinity_eV": 2.91}, "fit": "2 cells of Y₂Ge₂O₇(001) on 5 of PbSe(100), with [1-10] along [01-3], in 94.4 Å² and 212 atoms; the film is strained by +1.0% and +1.0% in the plane and −0.5% along its normal", "values": {"valence_offset_eV": null, "conduction_offset_eV": null, "work_of_separation_J_per_m2": null, "shortest_distance_across_A": 2.29, "interface_dipole_eV": null, "alignment": null}, "standard_errors": {}, "definitions": {"valence_offset_eV": "The film's valence edge less the substrate's.", "conduction_offset_eV": "The film's conduction edge less the substrate's.", "work_of_separation_J_per_m2": "The energy to part the interface into two relaxed slabs, with the film still strained.", "shortest_distance_across_A": "The shortest distance between an atom of the substrate and one of the film.", "interface_dipole_eV": "How far joining raises the film's levels against the substrate's, from where a common vacuum level puts them."}, "search": ["PbSe ends, before relaxing and in one cell of its face, in PbSe, PbSe at 3.1 Å", "Y₂Ge₂O₇ ends, before relaxing and in one cell of its face, in O, O at 0.3 Å, YGeO at 0.9 Å, O at 2.5 Å (the cut goes through a plane of Y₂Ge₂O₂, and leaves it partly filled, with YGeO)", "Y₂Ge₂O₇ is chiral, and the search may have laid it in either hand"], "other_endings": [], "bonding": "shortest distance across 2.29 Å (O–Pb, the film's atom first); contacts within 1.17 times their covalent radii and 0.7 Å of both atoms' shortest: O–Pb 4.2 per nm² at 2.29–2.47 Å, Y–Se 3.2 per nm² at 2.86–3.43 Å, Y–Pb 1.1 per nm² at 3.41 Å", "structure": {"cell_A": [[4.345, 8.69, 0.0], [-8.69, 4.345, 0.0], [0.0, 0.0, 57.6]], "symbols": "Pb Se Pb Se Pb Se Pb Se Pb Se Pb Se Pb Se Pb Se Pb Se Pb Se Pb Se Pb Se Pb Se Pb Se Pb Se Pb Se Pb Se Pb Se Pb Se Pb Se Pb Se Pb Se Pb Se Pb Se Pb Se Pb Se Pb Se Pb Se Pb Se Pb Se Pb Se Pb Se Pb Se Pb Se Pb Se Pb Se Pb Se Pb Se Pb Se Pb Se O O Y Ge O O O O Y Ge O O Ge Y O O O O O Y Ge O O Ge Y O O O O O Y Ge O O Ge Y O O O O O Y Ge O O Ge Y O O O O O Y Ge O O Ge Y O O O O Ge Y O O O O Y Ge O O O O Y Ge O O Ge Y O O O O O Y Ge O O Ge Y O O O O O Y Ge O O Ge Y O O O O O Y Ge O O Ge Y O O O O O Y Ge O O Ge Y O O O O Ge Y O O", "substrate_atoms": 80, "positions_from_the_learned_potential_A": [[-2.18, 6.52, 6.98], [-4.35, 4.34, 6.96], [-4.35, 4.34, 9.86], [-2.18, 6.51, 9.86], [-2.17, 6.52, 13.07], [-4.35, 4.35, 13.07], [-4.35, 4.35, 16.14], [-2.17, 6.52, 16.14], [-2.17, 6.52, 19.21], [-4.35, 4.35, 19.21], [-4.35, 4.35, 22.28], [-2.17, 6.52, 22.28], [-2.14, 6.48, 25.52], [-4.33, 4.33, 25.26], [-4.5, 4.25, 28.48], [-2.32, 6.32, 28.62], [-2.18, 10.86, 6.98], [-4.35, 8.68, 6.96], [-4.35, 8.69, 9.86], [-2.18, 10.86, 9.86], [-2.17, 10.86, 13.07], [-4.35, 8.69, 13.07], [-4.35, 8.69, 16.14], [-2.17, 10.86, 16.14], [-2.17, 10.86, 19.21], [-4.35, 8.69, 19.21], [-4.35, 8.69, 22.28], [-2.17, 10.86, 22.28], [-2.09, 10.8, 25.28], [-4.28, 8.7, 25.46], [-4.35, 8.71, 28.46], [-2.54, 10.9, 29.36], [-6.52, 6.52, 6.98], [-4.35, 13.03, 6.96], [4.34, 8.69, 9.86], [-6.52, 6.51, 9.86], [-6.52, 6.52, 13.07], [0.0, 0.0, 13.07], [0.0, 0.0, 16.14], [-6.52, 6.52, 16.14], [-6.52, 6.52, 19.21], [0.0, 0.0, 19.21], [0.0, 0.0, 22.28], [-6.52, 6.52, 22.28], [-6.47, 6.55, 25.43], [-8.66, 4.36, 25.39], [-0.02, 0.24, 28.2], [-6.57, 6.51, 28.37], [2.17, 6.52, 6.98], [-0.0, 4.34, 6.96], [-0.0, 4.34, 9.86], [2.17, 6.51, 9.86], [2.17, 6.52, 13.07], [0.0, 4.35, 13.07], [0.0, 4.35, 16.14], [2.17, 6.52, 16.14], [2.17, 6.52, 19.21], [0.0, 4.35, 19.21], [0.0, 4.35, 22.28], [2.17, 6.52, 22.28], [2.14, 6.52, 25.4], [0.0, 4.32, 25.25], [0.17, 4.45, 28.27], [2.24, 6.49, 28.25], [-2.18, 2.17, 6.98], [-0.0, 8.68, 6.96], [-0.0, 8.69, 9.86], [-2.18, 2.17, 9.86], [-2.17, 2.17, 13.07], [0.0, 8.69, 13.07], [0.0, 8.69, 16.14], [-2.17, 2.17, 16.14], [-2.17, 2.17, 19.21], [0.0, 8.69, 19.21], [0.0, 8.69, 22.28], [-2.17, 2.17, 22.28], [-2.29, 2.13, 25.53], [-0.03, 8.69, 25.3], [0.27, 8.85, 29.96], [-2.28, 2.08, 28.58], [3.02, 8.96, 50.17], [-6.96, 4.18, 50.64], [-5.41, 5.49, 49.92], [-8.32, 4.72, 49.66], [-7.34, 6.23, 49.13], [-4.19, 12.37, 48.18], [-5.26, 4.88, 47.87], [0.51, 4.17, 47.15], [-6.46, 6.88, 46.96], [-5.06, 3.45, 46.87], [-3.49, 2.68, 47.06], [0.35, 1.53, 46.48], [3.93, 8.65, 46.63], [-1.33, 3.13, 46.6], [2.32, 9.3, 46.2], [-4.37, 11.56, 45.73], [-5.57, 4.09, 45.29], [-6.62, 6.99, 44.69], [-0.83, 2.99, 44.36], [1.92, 9.79, 43.84], [0.65, 2.17, 43.79], [-0.05, 0.58, 43.73], [-3.4, 3.13, 43.69], [-4.96, 3.9, 43.64], [-4.03, 11.43, 43.59], [2.16, 7.65, 43.05], [-6.33, 3.32, 42.73], [1.2, 2.66, 42.17], [-2.31, 1.42, 41.63], [-4.13, 10.83, 41.29], [2.67, 8.08, 40.76], [-2.78, 2.84, 40.71], [-4.37, 3.54, 40.65], [-8.34, 4.71, 40.61], [-7.57, 6.27, 40.56], [-2.21, 11.86, 40.51], [-5.99, 5.67, 39.97], [0.54, 3.3, 39.65], [-2.29, 2.29, 39.09], [2.99, 7.97, 38.55], [-2.81, 11.96, 38.21], [-5.56, 5.16, 37.68], [-4.29, 12.78, 37.63], [-7.93, 5.68, 37.58], [-4.58, 3.13, 37.53], [-3.02, 2.36, 37.48], [0.39, 3.52, 37.43], [-5.82, 7.31, 36.88], [-1.63, 2.9, 36.57], [-4.55, 12.23, 35.94], [-5.64, 4.92, 35.45], [0.47, 4.07, 35.17], [-6.24, 6.96, 34.69], [-5.21, 3.43, 34.66], [-3.63, 2.69, 34.69], [0.55, 1.55, 34.14], [4.04, 8.72, 34.38], [-1.46, 3.01, 34.33], [2.44, 9.35, 34.14], [-4.19, 11.73, 33.29], [-5.32, 3.77, 32.93], [-2.23, 3.02, 32.24], [-4.02, 2.93, 32.02], [-4.66, 11.47, 31.17], [1.86, 7.55, 31.17], [-0.03, 9.91, 32.08], [-3.49, 6.79, 50.17], [-0.45, 6.35, 50.64], [1.11, 7.66, 49.92], [-1.81, 6.89, 49.66], [-0.82, 8.4, 49.13], [-2.02, 5.85, 48.18], [1.25, 7.06, 47.87], [-1.66, 10.69, 47.15], [0.06, 9.05, 46.96], [1.46, 5.62, 46.87], [-5.67, 9.2, 47.06], [-1.82, 8.04, 46.48], [-2.59, 6.48, 46.63], [-3.51, 9.65, 46.6], [-4.2, 7.13, 46.2], [-2.2, 5.04, 45.73], [0.95, 6.26, 45.29], [-0.1, 9.17, 44.69], [-3.0, 9.51, 44.36], [-4.59, 7.62, 43.84], [-1.52, 8.69, 43.79], [-2.22, 7.1, 43.73], [-5.57, 9.65, 43.69], [1.56, 6.07, 43.64], [-1.85, 4.91, 43.59], [-4.36, 5.48, 43.05], [0.19, 5.49, 42.73], [-0.98, 9.17, 42.17], [-4.49, 7.94, 41.63], [-1.96, 4.31, 41.29], [-3.85, 5.91, 40.76], [-4.95, 9.35, 40.71], [2.14, 5.71, 40.65], [-1.82, 6.88, 40.61], [-1.05, 8.44, 40.56], [-0.04, 5.34, 40.51], [0.53, 7.84, 39.97], [-1.63, 9.82, 39.65], [-4.46, 8.81, 39.09], [-3.53, 5.8, 38.55], [-0.64, 5.44, 38.21], [0.96, 7.33, 37.68], [-2.12, 6.26, 37.63], [-1.41, 7.86, 37.58], [1.93, 5.3, 37.53], [-5.2, 8.88, 37.48], [-1.78, 10.04, 37.43], [0.69, 9.48, 36.87], [-3.82, 9.39, 36.55], [-2.55, 5.8, 35.97], [0.84, 7.07, 35.46], [-1.79, 10.7, 35.15], [0.29, 9.12, 34.49], [1.24, 5.59, 34.66], [-5.84, 9.3, 34.56], [-1.76, 8.19, 34.3], [-2.59, 6.65, 34.42], [-3.66, 9.63, 34.39], [-4.18, 7.32, 34.05], [-2.12, 5.37, 33.35], [0.64, 5.89, 33.04], [-5.57, 9.57, 31.47], [1.47, 5.83, 31.5], [-1.93, 4.94, 31.24], [-3.95, 4.11, 30.7], [0.2, 5.03, 30.62]], "relaxed_positions_A": [[-2.18, 6.52, 6.98], [-4.35, 4.34, 6.96], [-4.35, 4.34, 9.86], [-2.18, 6.51, 9.86], [-2.17, 6.52, 13.07], [-4.35, 4.35, 13.07], [-4.35, 4.35, 16.14], [-2.17, 6.52, 16.14], [-2.17, 6.52, 19.21], [-4.35, 4.35, 19.21], [-4.35, 4.35, 22.28], [-2.17, 6.52, 22.28], [-2.14, 6.5, 25.44], [-4.33, 4.35, 25.26], [-4.54, 4.25, 28.43], [-2.34, 6.32, 28.62], [-2.18, 10.86, 6.98], [-4.35, 8.68, 6.96], [-4.35, 8.69, 9.86], [-2.18, 10.86, 9.86], [-2.17, 10.86, 13.07], [-4.35, 8.69, 13.07], [-4.35, 8.69, 16.14], [-2.17, 10.86, 16.14], [-2.17, 10.86, 19.21], [-4.35, 8.69, 19.21], [-4.35, 8.69, 22.28], [-2.17, 10.86, 22.28], [-2.09, 10.8, 25.26], [-4.29, 8.71, 25.45], [-4.37, 8.68, 28.43], [-2.51, 10.83, 29.36], [-6.52, 6.52, 6.98], [-4.35, 13.03, 6.96], [4.34, 8.69, 9.86], [-6.52, 6.51, 9.86], [-6.52, 6.52, 13.07], [0.0, 0.0, 13.07], [0.0, 0.0, 16.14], [-6.52, 6.52, 16.14], [-6.52, 6.52, 19.21], [0.0, 0.0, 19.21], [0.0, 0.0, 22.28], [-6.52, 6.52, 22.28], [-6.47, 6.55, 25.4], [-8.66, 4.37, 25.4], [-0.05, 0.23, 28.19], [-6.6, 6.49, 28.43], [2.17, 6.52, 6.98], [-0.0, 4.34, 6.96], [-0.0, 4.34, 9.86], [2.17, 6.51, 9.86], [2.17, 6.52, 13.07], [0.0, 4.35, 13.07], [0.0, 4.35, 16.14], [2.17, 6.52, 16.14], [2.17, 6.52, 19.21], [0.0, 4.35, 19.21], [0.0, 4.35, 22.28], [2.17, 6.52, 22.28], [2.13, 6.54, 25.37], [0.01, 4.33, 25.25], [0.16, 4.44, 28.25], [2.2, 6.48, 28.26], [-2.18, 2.17, 6.98], [-0.0, 8.68, 6.96], [-0.0, 8.69, 9.86], [-2.18, 2.17, 9.86], [-2.17, 2.17, 13.07], [0.0, 8.69, 13.07], [0.0, 8.69, 16.14], [-2.17, 2.17, 16.14], [-2.17, 2.17, 19.21], [0.0, 8.69, 19.21], [0.0, 8.69, 22.28], [-2.17, 2.17, 22.28], [-2.29, 2.15, 25.45], [-0.02, 8.7, 25.35], [0.25, 8.83, 29.86], [-2.28, 2.07, 28.59], [3.01, 8.97, 50.11], [-6.98, 4.19, 50.58], [-5.42, 5.5, 49.86], [-8.34, 4.73, 49.6], [-7.35, 6.24, 49.07], [-4.21, 12.38, 48.12], [-5.28, 4.89, 47.81], [0.5, 4.18, 47.09], [-6.48, 6.89, 46.9], [-5.08, 3.46, 46.81], [-3.51, 2.69, 47.0], [0.33, 1.54, 46.42], [3.91, 8.66, 46.57], [-1.35, 3.14, 46.54], [2.3, 9.31, 46.14], [-4.39, 11.57, 45.67], [-5.59, 4.1, 45.23], [-6.64, 7.0, 44.63], [-0.85, 3.0, 44.3], [1.91, 9.8, 43.78], [0.63, 2.18, 43.73], [-0.07, 0.59, 43.67], [-3.42, 3.14, 43.63], [-4.98, 3.91, 43.58], [-4.04, 11.44, 43.53], [2.14, 7.66, 42.99], [-6.35, 3.33, 42.67], [1.18, 2.67, 42.11], [-2.33, 1.43, 41.57], [-4.15, 10.84, 41.23], [2.65, 8.09, 40.7], [-2.8, 2.85, 40.65], [-4.39, 3.55, 40.59], [-8.36, 4.72, 40.55], [-7.59, 6.28, 40.5], [-2.23, 11.87, 40.45], [-6.01, 5.68, 39.91], [0.52, 3.31, 39.59], [-2.31, 2.3, 39.03], [2.97, 7.98, 38.49], [-2.83, 11.97, 38.15], [-5.58, 5.17, 37.62], [-4.31, 12.79, 37.57], [-7.95, 5.69, 37.51], [-4.6, 3.14, 37.47], [-3.04, 2.37, 37.42], [0.37, 3.53, 37.37], [-5.84, 7.31, 36.84], [-1.64, 2.93, 36.54], [-4.57, 12.24, 35.89], [-5.66, 4.92, 35.41], [0.44, 4.09, 35.11], [-6.25, 6.97, 34.62], [-5.22, 3.43, 34.62], [-3.64, 2.68, 34.7], [0.53, 1.56, 34.11], [4.04, 8.72, 34.33], [-1.48, 3.02, 34.28], [2.43, 9.36, 34.12], [-4.19, 11.74, 33.24], [-5.3, 3.76, 32.9], [-2.26, 2.99, 32.21], [-4.04, 2.9, 31.95], [-4.68, 11.51, 31.09], [1.84, 7.59, 31.14], [-0.05, 9.88, 32.08], [-3.51, 6.8, 50.11], [-0.46, 6.36, 50.58], [1.1, 7.67, 49.86], [-1.82, 6.9, 49.6], [-0.84, 8.41, 49.07], [-2.03, 5.86, 48.12], [1.24, 7.07, 47.81], [-1.68, 10.7, 47.09], [0.04, 9.06, 46.9], [1.44, 5.63, 46.81], [-5.68, 9.21, 47.0], [-1.84, 8.05, 46.42], [-2.61, 6.49, 46.57], [-3.52, 9.66, 46.54], [-4.22, 7.14, 46.14], [-2.21, 5.05, 45.67], [0.93, 6.27, 45.23], [-0.12, 9.18, 44.63], [-3.02, 9.52, 44.3], [-4.61, 7.63, 43.78], [-1.54, 8.7, 43.73], [-2.24, 7.11, 43.67], [-5.59, 9.66, 43.63], [1.54, 6.08, 43.58], [-1.87, 4.92, 43.53], [-4.37, 5.49, 42.99], [0.17, 5.5, 42.67], [-0.99, 9.18, 42.11], [-4.5, 7.95, 41.57], [-1.98, 4.32, 41.23], [-3.87, 5.92, 40.7], [-4.97, 9.36, 40.65], [2.13, 5.72, 40.59], [-1.84, 6.89, 40.55], [-1.07, 8.45, 40.5], [-0.06, 5.35, 40.45], [0.51, 7.85, 39.91], [-1.65, 9.83, 39.59], [-4.48, 8.82, 39.03], [-3.54, 5.81, 38.49], [-0.66, 5.45, 38.15], [0.94, 7.34, 37.62], [-2.13, 6.27, 37.57], [-1.43, 7.87, 37.51], [1.92, 5.31, 37.47], [-5.21, 8.89, 37.42], [-1.8, 10.05, 37.37], [0.67, 9.48, 36.86], [-3.83, 9.4, 36.5], [-2.57, 5.81, 35.92], [0.81, 7.08, 35.44], [-1.82, 10.71, 35.11], [0.27, 9.11, 34.38], [1.22, 5.61, 34.63], [-5.86, 9.3, 34.55], [-1.78, 8.19, 34.25], [-2.6, 6.65, 34.36], [-3.69, 9.63, 34.32], [-4.19, 7.32, 34.0], [-2.12, 5.36, 33.31], [0.65, 6.01, 33.03], [-5.57, 9.62, 31.49], [1.46, 5.87, 31.47], [-1.95, 4.91, 31.19], [-3.96, 4.08, 30.64], [0.2, 5.0, 30.65]], "largest_force_eV_per_A": 0.067}, "notes_on_the_results": {"warnings": ["Spin–orbit coupling may close or invert PbSe's gap, so its edges may be out by a few tenths of an eV.", "Y₂Ge₂O₇'s bare levels, and so the dipole, are those of its partly filled plane, and may be far from a real surface's. So may the line-up, where the crystals hardly bond.", "The joined cell has rearranged, moving an atom of Pb in PbSe by 1.5 Å and an atom of O in Y₂Ge₂O₇ by 3.4 Å, and another search could end elsewhere.", "Alone, the slab of Y₂Ge₂O₇ has rearranged, moving an atom of O by 2.5 Å. Its bare levels are that slab's, and the work is measured against it.", "The joined cell is the search's own, and wasn't started again from the lower bare film, so it may not be the lowest. A lower one would have a higher work, and could have another line-up and dipole.", "The comparison with measurements had each search's own bare slabs and joined cell, so it doesn't test a work that is found this way.", "The comparison with measurements had no search of the whole zone, and took every spin–orbit shift from r²SCAN, so it doesn't test how the edges of PbSe are found here."], "why_null": "Values of valence_offset_eV, conduction_offset_eV, work_of_separation_J_per_m2, interface_dipole_eV and alignment that aren't known to be sound are left out."}, "run_times": ["structure search with the learned potential PET-MAD and D3 (212 atoms): 651 s on 16 vCPUs (AMD EPYC).", "r²SCAN+rVV10 potentials and edges of a bulk crystal in our DFT code, 2 runs (2 to 44 atoms): 4 to 14 s each on 16 vCPUs (AMD EPYC).", "HSE06 band edges of a bulk crystal in our DFT code (2 atoms): 6 s on 16 vCPUs (AMD EPYC).", "HSE06 band edges of a bulk crystal in our DFT code (44 atoms): 17 s on 60 vCPUs (AMD EPYC).", "r²SCAN+rVV10 relaxation of a slab in our DFT code, 3 runs (80 to 212 atoms): 41 to 1,813 s each on 16 vCPUs (AMD EPYC, Intel Xeon).", "r²SCAN+rVV10 single point of a slab in our DFT code, 3 runs (80 to 212 atoms): 24 to 369 s each on 16 vCPUs (AMD EPYC, Intel Xeon).", "r²SCAN+rVV10 relaxation of the film that starts from the table's slab in our DFT code (132 atoms): 105 s on 16 vCPUs (Intel Xeon).", "r²SCAN+rVV10 single point of the film that starts from the table's slab in our DFT code (132 atoms): 48 s on 16 vCPUs (Intel Xeon).", "HSE06 band edges of PbSe, at listed points and over the zone, in our DFT code (2 atoms): 9 s on 16 vCPUs (Intel Xeon).", "HSE06 band edges of PbSe over the zone, without and with spin–orbit coupling, each started from r²SCAN, in our DFT code (2 atoms): 41 s on 16 vCPUs (Intel Xeon).", "HSE06 band edges of Y₂Ge₂O₇, at listed points and over the zone, in our DFT code (44 atoms): 32 s on 16 vCPUs (AMD EPYC)."]}